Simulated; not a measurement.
{"formula": "Ba4LaPt3O12", "space_group": "C2/m", "property": "Bader charges", "method": {"name": "r²SCAN, with Bader's analysis of the density", "program": "our DFT code", "known_error": "In our tests on over 100 crystals, our DFT code's and VASP's mean charges of an element differed by 0.01 e in the median, and by about 0.3 e at most, in perchlorates, where our DFT code's match a calculation with all the electrons."}, "notes": ["Sites are numbered by element in the order of the structure's list, and are given only where an element's atoms differ by 0.05 e or more.", "A Bader charge is not an oxidation state: in a salt it's usually smaller, and in an alloy it also counts how the atoms share the space.", "Our own script averages the atoms' charges, and gives any maximum of the density on a bond between two like atoms of a non-metal or metalloid to those atoms.", "Electrons between the atoms, as in an electride, count as an atom's unless the density has a maximum there.", "The values leave out spin–orbit coupling.", "The remaining notes are on the crystal's structure and ground state.", "Without a U, r²SCAN can turn an insulating oxide or halide with moments into a metal.", "r²SCAN can give a metal moments that are too large, or that the real one lacks, and can choose the wrong order."], "caution": "The crystal's structure or ground state is in some doubt; see the notes after the results.", "structure": {"cell": {"a": 10.289, "b": 5.899, "c": 11.333, "beta": 113.87}, "sites": [["Ba", "4i", 0.1325, 0, 0.3771], ["Ba", "4i", 0.2673, 0, 0.8532], ["La", "2a", 0, 0, 0], ["Pt", "2d", 0, 0.5, 0.5], ["Pt", "4i", 0.4392, 0, 0.2399], ["O", "4i", 0.2497, 0, 0.0961], ["O", "4i", 0.3737, 0, 0.598], ["O", "8j", 0.0026, 0.2626, 0.1536], ["O", "8j", 0.1094, 0.2786, 0.6439]], "relaxed_in": "r²SCAN", "starting_structure": "a guess, made by putting other elements into another crystal's structure, and relaxing or resizing it with learned potentials"}, "values": {"mean_charges_e": {"Ba": 1.62, "La": 2.08, "Pt": 1.58, "O": -1.11}, "charges_of_unlike_sites_e": {"Pt1": 1.5, "Pt2": 1.62, "O1": -1.16, "O2": -1.04, "O3": -1.18, "O4": -1.04}, "mean_basin_volumes_Å3": {"Ba": 24.0, "La": 17.4, "Pt": 12.3, "O": 13.7}}, "ground_state": {"method": "r²SCAN", "program": "our DFT code", "energy_above_hull_meV_per_atom": 6, "magnetic_order": "ferromagnetic", "kind_of_order_is_decided_in_this_method": false}, "notes_on_the_results": {"notes": ["The remaining notes are on the crystal's structure and ground state.", "The magnetic order is undecided, since a rougher run with opposed spins, which are slight within the atomic spheres, ended near or below parallel spins and wasn't followed up.", "The ground state's Fermi level lies about 0.2 eV below a gap of about 2.3 eV, with 1 hole between them for every 20 atoms. A functional without exact exchange, or a high symmetry, can spread out a carrier that the real crystal traps."]}, "run_times": {"this_property": ["Our DFT code, r²SCAN single point with Bader charges (20 atoms, 300 k-points, spin-polarised): 76 s on 16 vCPUs (AMD EPYC)."]}}